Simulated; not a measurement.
{"title": "Ordered monolayers of R–SO₃H (R = 1H,1H,2H,2H-perfluorodecyl) on bare Mo(110)", "method": "Plane-wave PAW DFT in VASP 6.6.1, at 0 K with no vibrations. rev-vdW-DF2 relaxed the structures, and r²SCAN+rVV10, optB88-vdW and BEEF-vdW are single points on those. The three vdW-DFs use VASP's recommended PAW datasets at 500 eV, and r²SCAN+rVV10 harder ones at 600 eV. The single points have real-space projectors, a dipole correction and on a metal a finer mesh of k-points than the relaxations. Smearing is Gaussian, of 0.15 eV on a metal and otherwise 0.03, and energies are extrapolated to none. At each density, rigid molecules with extended chains were packed from random starts, the learned potential PET-MAD-S with D3 relaxed and varied the best of those, and DFT relaxed the lowest few. The free molecule is the lowest of up to four conformers, with its chain extended.", "known_errors": "This kind of calculation missed our marks against measured monolayers, each of which was compared at its measured density, or else at the one with the lowest energy per molecule. For 33 layers the change of work function was off by 0.5 to 0.6 eV (69 to 87%, by the functional), mostly too negative, which is about as poor as guessing one value. Only 8 of those were measured from a clean face, and there rev-vdW-DF2 was off by 0.4 eV (56%). The tilts of 22 were off by 23° (109%), mostly too large. The thicknesses of 13 were off by 18%, and the densities of 18 by 19%, both mostly too small. The energies are unchecked. A second, harder search of 55 random layers found a packing over 0.1 eV lower for 3 of them, by up to 0.3 eV (16%). It moved their changes of work function, which depend strongly on the packing, by about 0.14 eV (12%) on average, and by up to 1.6 eV. Finer k-points moved 16 layers' energies by at most 0.02 eV (0.3% on average). The layer is a perfect crystal with at most three molecules in its cell, on a flat face. So small a cell can space the heads unevenly, which overstates a layer's crowding. A real layer has disordered chains, domains and pinholes, and may rebuild the face, as thiolates do on Cu, Ag and Au by binding adatoms. The search started from the stated form of the head, with acidic protons free to move, so another form may be lower. No barrier to forming the layer, or to its falling apart, was calculated. The energies leave out the entropy that a gas loses on binding, and any solvent, so they don't by themselves say which density forms. ", "face": {"name": "bare Mo(110)", "made": "The slab was cut from the bulk crystal, with 4 atomic layers. The lowest 2 are held at the bulk's places. It keeps the lattice constants of r²SCAN+rVV10, and was relaxed again in each layer's own cell."}, "molecule": {"formula": "C₁₀H₅F₁₇O₃S", "smiles": "OS(=O)(=O)CCC(F)(F)C(F)(F)C(F)(F)C(F)(F)C(F)(F)C(F)(F)C(F)(F)C(F)(F)F", "R": "1H,1H,2H,2H-perfluorodecyl"}, "equation": "R–SO₃H → RSO₃* + ½ H₂", "notation": "* marks what is on the face, and a negative energy is downhill from the clean face and the gas. A tilt is from the face's normal, and the thickness runs from the clean face's highest atom to each molecule's highest, both other than H, and is averaged over the cell's molecules. The change of work function is that of the vacuum level over the face, against that under the slab.", "layers": [{"molecules_per_nm²": 3.58, "area_per_molecule_Å²": 28.0, "molecules_in_the_cell": 1, "k_points": "8×8", "energy_of_the_equation_per_molecule_eV": {"rev-vdW-DF2": -3.12, "r²SCAN+rVV10": -3.44, "optB88-vdW": -3.74, "BEEF-vdW": -3.07}, "energy_per_area_in_rev-vdW-DF2_eV_per_nm²": -11.2, "change_of_work_function_eV": {"rev-vdW-DF2": -0.08, "r²SCAN+rVV10": -0.15, "optB88-vdW": -0.05, "BEEF-vdW": 0.09}, "work_function_of_the_clean_slab_eV": {"rev-vdW-DF2": 4.86, "r²SCAN+rVV10": 4.76, "optB88-vdW": 4.85, "BEEF-vdW": 4.79}, "tilt_of_each_tail_degrees": [26], "thickness_Å": 15.5, "gauche_bonds_within_the_cell's_tails": 0, "each_molecule's_bonds_to_the_face_Å": ["O–Mo 2.22, O–Mo 2.28, O–Mo 2.32"], "packings_relaxed_with_the_potential": 75, "DFT's_other_packings_above_it_eV_per_molecule": [0.03, 0.06]}, {"molecules_per_nm²": 2.86, "area_per_molecule_Å²": 34.9, "molecules_in_the_cell": 1, "k_points": "6×8", "energy_of_the_equation_per_molecule_eV": {"rev-vdW-DF2": -3.08, "r²SCAN+rVV10": -3.45, "optB88-vdW": -3.67, "BEEF-vdW": -2.97}, "energy_per_area_in_rev-vdW-DF2_eV_per_nm²": -8.8, "change_of_work_function_eV": {"rev-vdW-DF2": -1.58, "r²SCAN+rVV10": -1.68, "optB88-vdW": -1.55, "BEEF-vdW": -1.42}, "work_function_of_the_clean_slab_eV": {"rev-vdW-DF2": 4.85, "r²SCAN+rVV10": 4.76, "optB88-vdW": 4.84, "BEEF-vdW": 4.79}, "tilt_of_each_tail_degrees": [48], "thickness_Å": 13.2, "gauche_bonds_within_the_cell's_tails": 0, "each_molecule's_bonds_to_the_face_Å": ["O–Mo 2.25, O–Mo 2.26, O–Mo 2.27"], "packings_relaxed_with_the_potential": 80, "DFT's_other_packings_above_it_eV_per_molecule": [0.0, 0.08]}, {"molecules_per_nm²": 2.38, "area_per_molecule_Å²": 41.9, "molecules_in_the_cell": 1, "k_points": "5×8", "energy_of_the_equation_per_molecule_eV": {"rev-vdW-DF2": -3.06, "r²SCAN+rVV10": -3.44, "optB88-vdW": -3.6, "BEEF-vdW": -2.91}, "energy_per_area_in_rev-vdW-DF2_eV_per_nm²": -7.3, "change_of_work_function_eV": {"rev-vdW-DF2": -1.37, "r²SCAN+rVV10": -1.46, "optB88-vdW": -1.36, "BEEF-vdW": -1.23}, "work_function_of_the_clean_slab_eV": {"rev-vdW-DF2": 4.83, "r²SCAN+rVV10": 4.76, "optB88-vdW": 4.85, "BEEF-vdW": 4.8}, "tilt_of_each_tail_degrees": [57], "thickness_Å": 11.7, "gauche_bonds_within_the_cell's_tails": 0, "each_molecule's_bonds_to_the_face_Å": ["O–Mo 2.24, O–Mo 2.24, O–Mo 2.27"], "packings_relaxed_with_the_potential": 80, "DFT's_other_packings_above_it_eV_per_molecule": [0.0, 0.0]}], "between_the_densities": {"molecules_per_nm²_with_the_lowest_energy_per_molecule": {"rev-vdW-DF2": 3.58, "r²SCAN+rVV10": 2.86, "optB88-vdW": 3.58, "BEEF-vdW": 3.58}, "one_density_is_within_0.05_eV_of_the_lowest_in_every_method": true, "energy_of_each_added_molecule_eV": {"from 2.38 to 2.86 per nm²": {"rev-vdW-DF2": -3.2, "r²SCAN+rVV10": -3.5, "optB88-vdW": -4.0, "BEEF-vdW": -3.3}, "from 2.86 to 3.58 per nm²": {"rev-vdW-DF2": -3.3, "r²SCAN+rVV10": -3.4, "optB88-vdW": -4.0, "BEEF-vdW": -3.5}}, "note": "An added molecule's energy is a small difference between two layers, which magnifies their errors several times."}, "structure_of_one_layer": {"molecules_per_nm²": 3.58, "cell_Å": [[5.446, 0.0, 0.0], [-1.815, 5.134, 0.0], [0.0, 0.0, 42.0]], "atoms_Å": ["Mo 0.91 1.28 1.00 held", "Mo 1.82 2.57 3.22 held", "Mo 2.73 3.85 5.47", "Mo 0.05 -0.09 7.64", "Mo 0.00 3.85 1.00 held", "Mo 2.72 0.00 3.22 held", "Mo 3.64 1.27 5.46", "Mo -0.92 2.61 7.67", "Mo 3.63 1.28 1.00 held", "Mo -0.91 2.57 3.22 held", "Mo -0.01 3.87 5.43", "Mo 2.70 0.05 7.66", "Mo 2.72 3.85 1.00 held", "Mo 0.00 0.00 3.22 held", "Mo 0.90 1.29 5.48", "Mo 1.80 2.53 7.54", "O 4.74 2.29 9.86", "S 4.13 1.09 10.50", "O 2.84 1.31 11.12", "O 4.08 -0.07 9.47", "C 5.31 0.50 11.70", "C 4.65 -0.55 12.60", "C 5.60 -0.94 13.72", "F 6.64 -1.72 13.23", "F 6.19 0.17 14.28", "C 4.87 -1.74 14.85", "F 3.82 -0.97 15.27", "F 4.38 -2.88 14.28", "C 5.73 -2.13 16.11", "F 6.72 -2.98 15.69", "F 6.31 -1.00 16.61", "C 4.92 -2.82 17.26", "F 4.31 -3.93 16.75", "F 3.96 -1.94 17.69", "C 5.78 -3.25 18.50", "F 6.42 -2.14 18.99", "F 6.72 -4.15 18.09", "C 4.95 -3.90 19.67", "F 4.01 -3.01 20.09", "F 4.32 -5.01 19.18", "C 5.80 -4.33 20.91", "F 6.47 -3.25 21.41", "F 6.71 -5.28 20.53", "C 4.96 -4.93 22.09", "F 4.09 -4.02 22.58", "F 4.28 -6.02 21.69", "F 5.82 -5.29 23.08", "H 6.17 0.13 11.13", "H 5.61 1.40 12.26", "H 3.74 -0.13 13.05", "H 4.39 -1.46 12.04"]}, "run_times": ["rev-vdW-DF2 relaxation of a molecule in VASP, with the learned potential PET-MAD-S choosing the steps, 3 runs (36 atoms): 554 to 1,291 s each on 32 vCPUs (AMD EPYC).", "single points of a molecule in VASP, in rev-vdW-DF2, optB88-vdW, BEEF-vdW (36 atoms): 1,272 s on 32 vCPUs (AMD EPYC).", "single points of a molecule in VASP, in r²SCAN+rVV10 (36 atoms): 409 s on 32 vCPUs (Intel Xeon).", "rev-vdW-DF2 relaxation of a molecule in VASP, with the learned potential PET-MAD-S choosing the steps (2 atoms): 160 s on 8 vCPUs (AMD EPYC).", "single points of a molecule in VASP, in rev-vdW-DF2, optB88-vdW, BEEF-vdW (2 atoms): 206 s on 8 vCPUs (AMD EPYC).", "single points of a molecule in VASP, in r²SCAN+rVV10 (2 atoms): 183 s on 8 vCPUs (AMD EPYC).", "search over packings with the learned potential PET-MAD-S and D3, 3 runs (51 to 59 atoms): 350 to 440 s each on 16 vCPUs (AMD EPYC).", "rev-vdW-DF2 relaxation in VASP, with the learned potential PET-MAD-S choosing the steps, 10 runs (51 to 59 atoms): 1,314 to 7,351 s each on 32 vCPUs (AMD EPYC, Intel Xeon).", "rev-vdW-DF2 relaxation in VASP, with the learned potential PET-MAD-S choosing the steps, 7 runs (16 to 24 atoms): 1,084 to 2,578 s each on 16 vCPUs (AMD EPYC, Intel Xeon).", "single points in VASP, in rev-vdW-DF2, optB88-vdW, BEEF-vdW, 4 runs (51 to 59 atoms): 2,559 to 7,540 s each on 32 vCPUs (AMD EPYC, Intel Xeon).", "single points in VASP, in rev-vdW-DF2, optB88-vdW, BEEF-vdW, 4 runs (16 to 24 atoms): 2,645 to 3,120 s each on 16 vCPUs (AMD EPYC).", "single points in VASP, in r²SCAN+rVV10, 6 runs (16 to 59 atoms): 3,114 to 5,766 s each on 32 vCPUs (AMD EPYC).", "single points in VASP, in rev-vdW-DF2, with spin, 3 runs (51 to 59 atoms): 812 to 1,644 s each on 32 vCPUs (AMD EPYC)."]}